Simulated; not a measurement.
{"formula": "CsPtAtO6", "space_group": "P312", "property": "orbital make-up of the electronic states", "method": {"name": "r²SCAN, with Löwdin's projections of the states", "program": "our DFT code", "known_error": "In our tests on 61 crystals, our DFT code and VASP agreed within 0.05 eV on a centre and 1 point on a share nine times in ten, but another choice of orbitals often changes a share by 10 to 60% of itself, and typically moves a centre by 0.1 eV, or by 0.3 for an early metal's d and 0.7 for a metal's p."}, "notes": ["Our DFT code projects the states on free atoms' orbitals, made orthogonal by Löwdin's method, and our own script averages over energy, so counts and shares are approximate.", "A shell's centre is the mean energy of the middle 80% of its filled states, over all its element's atoms, and its marks are the means around their 10% and 90% points. Its count includes its share of the bonds, so a formally empty shell has one too.", "What a shell has below the lowest energy that is counted, as in the 2s bands of N, O and F, is left out, so its count can be short.", "Energies are from the valence-band top, and states are counted down to −12 eV, or −17 for Cs 5p. A shell may have gaps between its marks, so its centre is a mean and needn't be a level. Weight in a distant band can pull a mark far out, and the centre too.", "The shares of the highest filled and the lowest empty state are means over any states that are degenerate with them. Those within 0.3 eV can differ, since a flatter band nearby can outweigh that state.", "The rest of the states lies in shells that aren't named, such as most elements' outer s, or in no orbital, as between the atoms. Most metals' empty p shells aren't projected on, so their neighbours' counts and shares take in part of that weight.", "The empty d shell of Cs isn't projected on, so the other atoms' shares take in part of that weight.", "These states are calculated without spin–orbit coupling, which would split At 6p, Cs 5p and Pt 5d.", "The remaining notes are on the crystal's structure and ground state.", "Nearly all the compounds of At from which the hull is built are copies of like elements' compounds, so a missing competing phase is likelier than usual.", "Spin–orbit coupling, left out unless a result names it, is strong in At. In our r²SCAN tests it raised four astatides' formation energies by 0.2 eV per At atom, lowered KAtF₄'s by as much, and narrowed the astatides' gaps by up to 0.9 eV.", "In our tests on compounds of Rh, Ir, Pd, Pt or Au with oxygen or a halogen, the gap in r²SCAN was typically 30 to 50% narrower than HSE06's, which may itself be too wide.", "With spin–orbit coupling a gap in r²SCAN is usually too narrow, so it needn't be nearer the real one than the gap without."], "structure": {"cell": {"a": 5.346, "c": 6.842}, "sites": [["Cs", "1a", 0, 0, 0], ["Pt", "1d", "1/3", "2/3", 0.5], ["At", "1f", "2/3", "1/3", 0.5], ["O", "6l", 0.0095, 0.3726, 0.661]], "relaxed_in": "r²SCAN", "starting_structure": "a guess, made by putting other elements into another crystal's structure, with its cell estimated from like compounds, by learned potentials and a fit to DFT's volumes"}, "values": {"filled_shells": {"Cs 5p": {"electrons_per_atom": 6.0, "centre_eV": -6.26, "lower_mark_eV": -6.8, "upper_mark_eV": -5.1}, "Pt 5d": {"electrons_per_atom": 7.4, "centre_eV": -3.93, "lower_mark_eV": -6.8, "upper_mark_eV": -0.2}, "At 6p": {"electrons_per_atom": 1.7, "centre_eV": -5.84, "lower_mark_eV": -7.1, "upper_mark_eV": -2.7}, "O 2p": {"electrons_per_atom": 4.8, "centre_eV": -2.83, "lower_mark_eV": -6.2, "upper_mark_eV": -0.7}}, "shares_within_0.3_eV_of_the_valence_band_top_percent": {"O 2p": 62, "Pt 5d": 34, "At 6p": 1, "the rest": 3}, "shares_within_0.3_eV_of_the_conduction_band_bottom_percent": {"O 2p": 68, "Pt 5d": 14, "the rest": 17}, "shares_of_the_highest_filled_state_percent": {"O 2p": 61, "Pt 5d": 35, "At 6p": 2, "the rest": 2}, "shares_of_the_lowest_empty_state_percent": {"O 2p": 62, "Pt 5d": 16, "the rest": 23}}, "ground_state": {"method": "r²SCAN", "program": "our DFT code", "energy_above_hull_meV_per_atom": 73, "magnetic_order": "none"}, "notes_on_the_results": {"notes": ["The highest energy at which Cs 5p holds most of the states is −6.09 eV, with no empty range between that and the next filled states."]}, "run_times": {"this_property": ["Our DFT code, r²SCAN single point with density of states (9 atoms, 144 k-points, 1,152-point k-mesh for the density of states): 22 s on 16 vCPUs (Intel Xeon)."]}}